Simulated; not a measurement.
{"formula": "Zr2NbRh5", "space_group": "Pbam", "property": "plasma frequency and Fermi velocity", "method": {"name": "r²SCAN", "program": "The DFT code and BoltzTraP2 26.3.1", "known_error": "In our tests on 28 metals, its plasma frequencies missed the measured ones by 13% in the median and were mostly too high, most of all in the magnets Fe and FeSn, at 1.7 and 2.6 times the measured."}, "notes": ["BoltzTraP2 interpolated the bands from 960 irreducible k-points. The sums over the Fermi surface are at 300 K, without spin–orbit coupling. The plasma frequency is Drude's, unscreened. All electrons are taken to have one mean free path λ, which isn't calculated. Correlations that make electrons heavier are left out."], "values": {"plasma_frequency_eV": 2.96, "rms_fermi_velocity_1e5_m_per_s": 3.56, "resistivity_times_mean_free_path_1e-16_ohm_m2": 22.1, "lowest_plasma_frequency_eV": 2.74, "highest_plasma_frequency_eV": 3.35, "resistivity_times_mean_free_path_along_best_axis_1e-16_ohm_m2": 18.1, "resistivity_times_mean_free_path_along_worst_axis_1e-16_ohm_m2": 25.7}, "structure": {"cell": {"a": 5.569, "b": 10.864, "c": 4.254}, "sites": [["Zr", "4g", 0.1597, 0.3537, 0], ["Nb", "2b", 0, 0, 0.5], ["Rh", "2d", 0, 0.5, 0.5], ["Rh", "4g", 0.1801, 0.1031, 0], ["Rh", "4h", 0.0935, 0.7611, 0.5]], "relaxed_in": "r²SCAN", "starting_structure": "a guess, made by putting other elements into another crystal's structure, and relaxing or resizing it with learned potentials"}, "ground_state": {"method": "r²SCAN", "program": "dft", "energy_above_hull_meV_per_atom": 0, "magnetic_order": "none"}, "notes_on_the_results": {"notes": ["The plasma frequency is 3.35 eV along b, 2.76 along c and 2.74 along a, with a root mean square of 2.96. On their own k-mesh, these sums have 0.43 states per eV and atom at the Fermi level.", "The resistivity times λ is 18.1 × 10⁻¹⁶ Ω m² along b, 24.1 along c and 25.7 along a, with a harmonic mean of 22.1."]}, "run_times": {"this_property": ["r²SCAN single point with band energies, 8 runs (16 atoms, 180 k-points): from 15 s (bands at 150 k-points) to 43 s (bands at 320 k-points) on 16 vCPUs (AMD EPYC), summing to 3.9 min.", "BoltzTraP2, band interpolation and Boltzmann transport, 4 runs (16 atoms): from 3 s (9 bands, 64 irreducible k-points) to 6 s (8 bands, 960 irreducible k-points) on 4 vCPUs (AMD EPYC), summing to 17 s.", "Together these used 64 vCPU-minutes."]}}